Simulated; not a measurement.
{"reaction": "Ru(EtCp)(dmpd) + F → Ru(cyclo[C(CH2CH2)CHCHCHCH])(dmpd) + HF", "what": "Abstraction in the gas: F takes H from C.", "abbreviations": {"dmpd": "2,4-dimethylpentadienyl, C7H11", "EtCp": "ethylcyclopentadienyl, C7H9"}, "about": "One reaction of two uncharged molecules in the gas. The first is a precursor for atomic layer or chemical vapour deposition, a fragment of one or the product of its earlier exchanges, and the other a co-reactant, etchant, by-product or radical that it may meet. Such reactions run where doses overlap, and are only analogues of those on a surface. The reaction was listed by rule, so the same pair may react faster in another way, and its molecules may never have been made. Each is taken as a monomer, though some, such as BH3 and many of Al's, dimerise. Formulas show which atoms are joined, and no multiple bonds.", "method": {"program": "PySCF 2.15.1, in Gaussian basis sets with density fitting. Elements beyond Kr have scalar-relativistic core potentials, and lighter ones no relativity.", "search": "The learned potential OrbMol-v2 searched each molecule's shapes, conformers and spins. It sought the path from random guesses with the bonds half made, and by drawing the free molecules together, and followed each saddle down on both sides. Isomers of one complex are taken to interconvert freely.", "structures": "The lowest few forms of each molecule and the lowest path's saddles were relaxed in ωB97X-D3(BJ), in def2-TZVP with def2-SVP on C and H. So were that path's intermediates, and the reactants' complex and the deepest one where the potential binds them by over 34 kJ/mol, in one whole spin. That functional also gave the harmonic vibrations (by finite differences), the dipoles, the Mayer bond orders and the Hirshfeld charges, whose free atoms are spherical, spin-restricted Hartree–Fock ones.", "energies": "Single points on those structures in def2-TZVPD, with no counterpoise correction. ωB97M-V is the main method, and each molecule has the spin that is lowest in it. Open shells are unrestricted, and so is a singlet saddle, pair's complex or molecule with a partly filled d shell, where ωB97X-D3(BJ) finds that lower. Those states were tested for stability only in that functional, from which the others start. The d⁰ molecules of Cr, Ru and Os were tested too, unless a doubt says otherwise, but are taken as open shells only where all four functionals prefer that by 8 kJ/mol or more, since exact exchange favours it. Other singlet molecules are restricted and untested. r²SCAN has no exact exchange, and usually puts barriers too low. Spin–orbit coupling is left out, but for the levels of free O, OH and halogen atoms, which are from separate first-order PBE0 runs in our DFT code.", "thermal_terms": "Ideal gases at 1 bar, of rigid rotors with unscaled harmonic vibrations, each in one conformer. The entropy of modes under about 100 cm⁻¹ is damped by Grimme's formula. All the methods share these terms.", "rates": "Transition-state theory from the free reactants over each saddle, with Eckart's tunnelling. That is in series with their meeting, as hard spheres 5 Å across, and with the products' parting, by detailed balance with such a meeting (or for a single product, with its falling apart at kT/h). They're forward rates, in the limit of high pressure, with any complex in a steady state. An error of 10 kJ/mol changes one eightfold at 300 °C. The shared entropies' error can be tenfold too, and isn't in the spread."}, "known_errors": ["Against measurements on small molecules, ωB97M-V missed three of our five marks. Its reaction enthalpies are off by 7 kJ/mol on average (8%) in 27 cases with no transition metal, which passed, and by 20 (24%) in 14 with one, which missed. Its 16 rates of abstraction are off threefold on average, which passed. Its 12 other rates are off twentyfold, and their changes between like cases by 106%, which missed. The worst are its only two of transition metals: Ti(NMe2)4 with NH3 is ten million times too slow, for no known reason, and Fe(CO)4 with H2, which changes spin, 20,000 times too fast. Its 20 activation energies are off by 7 kJ/mol (42%), which missed. In that order CCSD(T), which lacks that Ti case, is off by 6%, 16%, elevenfold, eightfold and 21%. Four more cases have no calculated rate. Nearly all the rates are of silanes and germanes, and none is of Mo, W, Ru, Rh or Ir, nor of an exchange between centres, a silylation, an addition to an oxo or a transfer of O.", "In 47 random cases with a rate, most of them small, a separate search from other random starts gave one over ten times higher in 1 (2%), by 300,000 times, and over ten times lower in 2.", "DFT refines only the potential's lowest saddle for a stage, unless that fails. "], "molecules": {"Ru(EtCp)(dmpd)": {"spin": "singlet", "reacting_bonds": ["C–H 1.10 Å, order 0.97"], "charges_e": ["Ru +0.34", "C -0.12"], "dipole_D": 1.03, "symmetry_number": 1}, "F": {"spin": "doublet", "dipole_D": 0.0, "symmetry_number": 1}, "Ru(cyclo[C(CH2CH2)CHCHCHCH])(dmpd)": {"search": "This form is from a further search, which started from a like molecule's form. It's 43 kJ/mol under the first search's in ωB97M-V, from which the path was sought.", "spin": "doublet", "charges_e": ["Ru +0.34"], "dipole_D": 1.53, "symmetry_number": 1}, "HF": {"spin": "singlet", "reacting_bonds": ["F–H 0.93 Å, order 0.97"], "charges_e": ["F -0.22"], "dipole_D": 1.9, "symmetry_number": 1}}, "reaction_enthalpy_at_298_K_kJ_mol": {"ωB97M-V": -137.2, "PW6B95-D3(BJ)": -139.4, "PBE0-D3(BJ)": -140.1, "r²SCAN-D4": -153.0, "range": "15.8 kJ/mol, 11% of their mean size", "signs": "agree"}, "of_which_zero_point_kJ_mol": -15.5, "reaction_entropy_at_298_K_J_mol_K": 24.7, "ωB97M-V_reaction_free_energy_at_1_bar_kJ_mol": {"100 °C": -146.5, "200 °C": -149.5, "300 °C": -152.6, "400 °C": -155.7}, "paths": [{"whole_spin": "doublet", "tries": 88, "path": "The lowest found. A lower one may exist.", "stages": [{"no_barrier": "On the potential the free reactants can fall together into the products' complex with no barrier. ωB97X-D3(BJ) single points at 18 places on that approach, from +8 to -154 kJ/mol over those molecules in their lowest spins, show none over 4 kJ/mol, though one between two of them wouldn't show, and that functional and basis tend to bind more than ωB97M-V does."}], "lowest_complexes_found": [{"what": "the reactants' complex", "enthalpy_over_the_free_reactants_at_298_K_kJ_mol": {"ωB97M-V": -245.7, "PW6B95-D3(BJ)": -242.3, "PBE0-D3(BJ)": -231.7, "r²SCAN-D4": -259.2, "range": "27.5 kJ/mol, 11% of their mean size", "signs": "agree"}, "entropy_at_298_K_J_mol_K": -110.9, "parting": ["C–H 1.10 Å, order 0.96"], "forming": ["F–H 2.59 Å, order 0.00"], "other_bonds_between_the_two": ["Ru–F 1.96 Å, order 0.64"], "charge_on_the_first_reactants_atoms_e": 0.36, "spin_on_them": 0.91}]}], "rates": {"no_saddle": "The methods enter only by the reaction's free energy, so their agreement says nothing of the rate's error.", "°C": [100, 200, 300, 400], "log10_rate_constant_cm3_per_molecule_and_s": {"hard spheres": [-9.3, -9.2, -9.2, -9.2]}, "ωB97M-V_log10_chance_per_collision": [0.0, 0.0, 0.0, 0.0], "ωB97M-V_limited_at_300_°C_by": "the reactants' meeting, so this is only a ceiling, and the need to line up can make the real rate far lower"}, "run_times": ["search over shapes, conformers and spins, with the learned potential OrbMol-v2, 2 runs (34 to 35 atoms): 311 to 433 s each on 16 vCPUs (AMD EPYC).", "ωB97X-D3(BJ) relaxations and vibrations, and single points in four functionals, in PySCF, 3 runs (34 to 35 atoms): 7,473 to 8,409 s each on 16 vCPUs (AMD EPYC, Intel Xeon).", "ωB97X-D3(BJ) relaxations and vibrations, and single points in four functionals, in PySCF, 2 runs (1 to 2 atoms): 7 to 10 s each on 4 vCPUs (AMD EPYC, Intel Xeon).", "search over shapes, conformers and spins, with the learned potential OrbMol-v2 (2 atoms): 12 s on 4 vCPUs (AMD EPYC).", "search for a reaction's path, with the learned potential OrbMol-v2 (36 atoms): 1,911 s on 16 vCPUs (AMD EPYC).", "ωB97X-D3(BJ) single points along a path, in PySCF (36 atoms): 4,299 s on 16 vCPUs (AMD EPYC).", "ωB97X-D3(BJ) relaxation of a complex, its vibrations, and single points in four functionals, in PySCF (36 atoms): 9,958 s on 16 vCPUs (AMD EPYC)."]}